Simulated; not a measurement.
{"subject": "Diffusion of Cu along the Σ5 (210)[001] symmetric tilt boundary of Al (fcc)", "series": ["Solutes and the host's own atoms diffusing along the Σ5 (210)[001] symmetric tilt boundary of Al (fcc), in which the moving element changes", "Diffusion of Cu along grain boundaries of Al (fcc), in which the boundary changes", "Diffusion of Cu along the Σ5 (210)[001] symmetric tilt boundary of metals, in which the host changes"], "method": "Plane-wave PAW r²SCAN, at a cutoff of 450 eV, with no spin–orbit coupling, zero-point energy, tunnelling or entropy. The periodic cell has 160 sites and one defect, 8.9 Å from its images. Its size is fixed, as are the atoms at its second boundary, 14.8 Å away. The perfect crystal's cell has 108 sites, and meshes that are about as dense. A learned potential proposed the defect's forms and the hops between them, some of several atoms at once, within about 4.5 Å of the boundary. An optimiser of ours then relaxed on r²SCAN's forces the forms that might be lowest, and the forms and saddles of the lowest routes, aiming at 0.03 eV/Å, on 4 k-points and with a Gaussian smearing of 0.25 eV. Those runs had no spin. It passed by those of the host's hops that the potential, corrected by the case's DFT results, put about 0.3 eV or more under their route's top. Each relaxed hop was traced from end to end, in steps that move no atom by more than about 1 Å, so a short one may have no points but its ends and its top. No frequencies were calculated. Each energy is a single point on 21 k-points, with a search for lower electronic states, extrapolated from a smearing of 0.15 eV. There the program solves a few k-points and interpolates to the rest, and the search's trials take a coarser mesh. The other methods are such single points on r²SCAN's deciding structures, on 21 k-points, scaled to their own volume of Al: PBEsol (360 eV, lengths × 1.0048) and RPBE (360 eV, lengths × 1.0177). Lengths, charges and moments are r²SCAN's. A route is a chain of hops that carries Cu on without end, at least partly along the named direction, and its migration barrier is its highest point over that defect's lowest form. A guest and its vacancy or extra atom travel together, within about half the cell's width, so routes on which they part are left out. Each activation energy counts from the lowest state in its own cell, so where the boundary binds the mover it can have a higher one than the crystal and still carry more. An activation energy adds the cost of forming that defect from the lowest state of Cu in the same cell, with the host's atoms taken from or given to the perfect crystal.", "known_errors": "In random cases without a gap, a second search, twice as hard and on another potential, changed the easiest direction's value by 0.03 eV on average (2% of the mean value), and by over 0.1 eV in 4 of 32, and the other direction's by 0.02 eV on average (1% of the mean value), and by over 0.1 eV in 3 of 32. In tests, mostly of metals' grain boundaries, a new search in a cell of about twice the area changed the easiest direction's value by 0.15 eV on average (8% of the mean value), and by over 0.1 eV in 7 of 12, and the other direction's by 0.13 eV on average (6% of the mean value), and by over 0.1 eV in 3 of 11. One ordered boundary or interface at 0 K isn't a real one, which is more disordered and has many routes.", "lab_check": "This sort missed its lab check, of activation energies in metals. Differences between guests in one metal were off by 0.41 eV, or 148% of their measured size. Differences between metals' self-diffusion were off by 0.50 eV, or 54% of their measured size. Most guests' measurements are of the triple product, which includes segregation, and were compared with the route's top over the guest in the perfect crystal. The median of three of our higher-energy boundaries stood for a polycrystal. Each was taken in its easiest direction, though a real polycrystal needs the harder ones too.", "clean_boundary": {"method": "r²SCAN", "crystal": "fcc", "sigma": 5, "disorientation_deg": 36.87, "energy_J_m2": 0.65, "excess_volume_A": 0.49, "work_of_separation_J_m2": 1.67, "roomiest_hole_radius_A": 2.34, "roomiest_hole_radius_in_the_bulk_A": 2.0, "repeat_in_coincidence_cells": 1, "found_by": "A search of 1,592 trials on interatomic potentials, ranked by the learned PET-MAD, varied the grains' slide, the boundary's number of atoms and its repeat, at the crystal's composition. r²SCAN relaxed the lowest candidates, and this is the lowest of those that ended soundly, or the simplest that ties with it."}, "doubts": ["Some of these results are doubtful; see the notes after them."], "in_the_perfect_crystal": [{"defect": "Cu on a site", "searched": {"PET-MAD": {"starts": 5, "forms": 1}, "r²SCAN": {"forms": 1}}, "forms": [{"form": "A", "Cu": {"neighbours_A": {"Al": [2.77, 2.77, 2.78, 2.78, 2.78, 2.78, 2.79, 2.79, 2.79, 2.79, 2.79, 2.79]}, "next_atom_beyond_those_A": 3.99, "Voronoi_volume_A3": 15.3, "from_the_nearest_Al_site_A": 0.01}, "over_the_lowest_form_eV": {"r²SCAN": 0.0}}], "lowest_form_over_the_lowest_state_of_Cu_here_eV": {"r²SCAN": 0.0, "PBEsol": 0.0, "RPBE": 0.0}}, {"defect": "Cu in place of Al, with one Al vacancy", "searched": {"PET-MAD": {"starts": 20, "forms": 4, "paths": 6}, "r²SCAN": {"forms": 4, "paths": 2}}, "forms": [{"form": "A", "Cu": {"neighbours_A": {"Al": [2.73, 2.75, 2.75, 2.75, 2.75, 2.75, 2.75, 2.76, 2.76, 2.78, 2.79]}, "next_atom_beyond_those_A": 3.96, "Voronoi_volume_A3": 15.8, "from_the_nearest_Al_site_A": 0.06}, "emptiest_Al_site_before_it_was_emptied": {"neighbours_A": {"Al": [2.82, 2.82, 2.82, 2.82, 2.82, 2.82, 2.82, 2.82, 2.82, 2.82, 2.82, 2.82]}, "next_atom_beyond_those_A": 3.99, "Voronoi_volume_A3": 15.9}, "nearest_atom_to_that_site_now_A": 2.71, "Cu_to_that_A": 2.89, "over_the_lowest_form_eV": {"r²SCAN": 0.0}}, {"form": "B", "Cu": {"neighbours_A": {"Al": [2.76, 2.77, 2.77, 2.77, 2.78, 2.78, 2.79, 2.79, 2.8, 2.8, 2.8, 2.82]}, "next_atom_beyond_those_A": 3.98, "Voronoi_volume_A3": 15.3, "from_the_nearest_Al_site_A": 0.04}, "emptiest_Al_site_before_it_was_emptied": {"neighbours_A": {"Al": [2.82, 2.82, 2.82, 2.82, 2.82, 2.82, 2.82, 2.82, 2.82, 2.82, 2.82, 2.82]}, "next_atom_beyond_those_A": 3.99, "Voronoi_volume_A3": 15.9}, "nearest_atom_to_that_site_now_A": 2.78, "Cu_to_that_A": 5.61, "over_the_lowest_form_eV": {"r²SCAN": 0.02}}], "lowest_form_over_the_lowest_state_of_Cu_here_eV": {"r²SCAN": 0.73, "PBEsol": 0.75, "RPBE": 0.64}, "main_hops": [{"hop": 1, "between_forms": ["A", "A"], "atoms_that_move_A": [["Cu", 2.95]], "Cu_at_the_top": {"neighbours_A": {"Al": [2.47, 2.47, 2.47, 2.47, 3.02, 3.02, 3.04, 3.04]}, "next_atom_beyond_those_A": 3.71, "Voronoi_volume_A3": 18.8}, "top_over_its_two_ends_eV": {"r²SCAN": [0.65, 0.65]}, "top_over_the_lowest_form_eV": {"r²SCAN": 0.65}}], "lowest_route_in_any_direction": {"hops_in_a_repeat": 4, "repeat_A": 2.83, "highest_hop": 1, "migration_barrier_eV": {"r²SCAN": 0.65, "PBEsol": 0.59, "RPBE": 0.51}}}, {"defect": "Cu as an interstitial, or on a site beside an interstitial Al atom", "not_calculated": "The learned potential put this defect's forms, and any routes that it found, over 1 eV above another's."}], "at_the_boundary": [{"defect": "Cu on a site", "searched": {"PET-MAD": {"starts": 21, "forms": 5}, "r²SCAN": {"forms": 1}}, "forms": [{"form": "A", "Cu": {"height_A": 1.38, "neighbours_A": {"Al": [2.45, 2.57, 2.58, 2.58, 2.6, 2.7, 2.7, 2.84, 2.84]}, "next_atom_beyond_those_A": 3.3, "Voronoi_volume_A3": 14.9, "from_the_nearest_Al_site_A": 0.23}, "over_the_lowest_form_eV": {"r²SCAN": 0.0}}], "lowest_form_over_the_lowest_state_of_Cu_here_eV": {"r²SCAN": 0.28, "PBEsol": 0.31, "RPBE": 0.23}}, {"defect": "Cu in place of Al, with one Al vacancy", "searched": {"PET-MAD": {"starts": 115, "forms": 104, "paths": 335}, "r²SCAN": {"forms": 16, "paths": 13, "further_tops_looked_at": 23}}, "forms": [{"form": "A", "Cu": {"height_A": 1.38, "neighbours_A": {"Al": [2.46, 2.51, 2.52, 2.59, 2.6, 2.61, 2.64, 2.65, 2.73]}, "next_atom_beyond_those_A": 3.55, "Voronoi_volume_A3": 13.7, "from_the_nearest_Al_site_A": 0.51}, "emptiest_Al_site_before_it_was_emptied": {"height_A": 1.27, "neighbours_A": {"Al": [2.54, 2.73, 2.73, 2.73, 2.76, 2.78, 2.78, 2.94, 2.99, 2.99]}, "next_atom_beyond_those_A": 3.86, "Voronoi_volume_A3": 16.9}, "nearest_atom_to_that_site_now_A": 2.1, "Cu_to_that_A": 4.45, "over_the_lowest_form_eV": {"r²SCAN": 0.0}}, {"form": "B", "Cu": {"height_A": 1.39, "neighbours_A": {"Al": [2.44, 2.55, 2.56, 2.57, 2.58, 2.68, 2.71, 2.73, 2.76]}, "next_atom_beyond_those_A": 3.48, "Voronoi_volume_A3": 14.3, "from_the_nearest_Al_site_A": 0.32}, "emptiest_Al_site_before_it_was_emptied": {"height_A": 1.27, "neighbours_A": {"Al": [2.54, 2.73, 2.73, 2.73, 2.76, 2.78, 2.78, 2.94, 2.99, 2.99]}, "next_atom_beyond_those_A": 3.86, "Voronoi_volume_A3": 16.9}, "nearest_atom_to_that_site_now_A": 2.04, "Cu_to_that_A": 4.02, "over_the_lowest_form_eV": {"r²SCAN": 0.02}}, {"form": "C", "Cu": {"height_A": 1.38, "neighbours_A": {"Al": [2.45, 2.56, 2.56, 2.58, 2.58, 2.69, 2.71, 2.79, 2.8]}, "next_atom_beyond_those_A": 3.38, "Voronoi_volume_A3": 14.6, "from_the_nearest_Al_site_A": 0.26}, "emptiest_Al_site_before_it_was_emptied": {"height_A": 1.27, "neighbours_A": {"Al": [2.54, 2.73, 2.73, 2.73, 2.76, 2.78, 2.78, 2.94, 2.99, 2.99]}, "next_atom_beyond_those_A": 3.86, "Voronoi_volume_A3": 16.9}, "nearest_atom_to_that_site_now_A": 2.08, "Cu_to_that_A": 4.82, "over_the_lowest_form_eV": {"r²SCAN": 0.04}}, {"form": "D", "Cu": {"height_A": 0.0, "neighbours_A": {"Al": [2.41, 2.41, 2.44, 2.45, 2.52, 2.75, 2.75, 3.06, 3.08]}, "next_atom_beyond_those_A": 4.06, "Voronoi_volume_A3": 15.1, "from_the_nearest_Al_site_A": 2.28}, "emptiest_Al_site_before_it_was_emptied": {"height_A": 1.27, "neighbours_A": {"Al": [2.54, 2.73, 2.73, 2.73, 2.76, 2.78, 2.78, 2.94, 2.99, 2.99]}, "next_atom_beyond_those_A": 3.86, "Voronoi_volume_A3": 16.9}, "nearest_atom_to_that_site_now_A": 2.21, "Cu_to_that_A": 2.45, "over_the_lowest_form_eV": {"r²SCAN": 0.26}}, {"form": "E", "Cu": {"height_A": 1.38, "neighbours_A": {"Al": [2.45, 2.49, 2.52, 2.56, 2.61, 2.69, 2.7, 2.74]}, "next_atom_beyond_those_A": 3.55, "Voronoi_volume_A3": 16.4, "from_the_nearest_Al_site_A": 0.41}, "emptiest_Al_site_before_it_was_emptied": {"height_A": 1.97, "neighbours_A": {"Al": [2.76, 2.78, 2.78, 2.83, 2.83, 2.86, 2.87, 2.88, 2.88, 2.93, 2.93]}, "next_atom_beyond_those_A": 3.93, "Voronoi_volume_A3": 17.5}, "nearest_atom_to_that_site_now_A": 2.55, "Cu_to_that_A": 3.06, "over_the_lowest_form_eV": {"r²SCAN": 0.33}}, {"form": "F", "Cu": {"height_A": 2.26, "neighbours_A": {"Al": [2.58, 2.64, 2.66, 2.66, 2.68, 2.69, 2.71, 2.72, 3.04, 3.11]}, "next_atom_beyond_those_A": 3.79, "Voronoi_volume_A3": 17.0, "from_the_nearest_Al_site_A": 0.3}, "emptiest_Al_site_before_it_was_emptied": {"height_A": 1.27, "neighbours_A": {"Al": [2.54, 2.73, 2.73, 2.73, 2.76, 2.78, 2.78, 2.94, 2.99, 2.99]}, "next_atom_beyond_those_A": 3.86, "Voronoi_volume_A3": 16.9}, "nearest_atom_to_that_site_now_A": 2.14, "Cu_to_that_A": 2.95, "over_the_lowest_form_eV": {"r²SCAN": 0.38}}], "lowest_form_over_the_lowest_state_of_Cu_here_eV": {"r²SCAN": 0.64, "PBEsol": 0.46, "RPBE": 0.44}, "main_hops": [{"hop": 1, "between_forms": ["D", "C"], "atoms_that_move_A": [["Cu", 2.6]], "Cu_at_the_top": {"height_A": 0.86, "neighbours_A": {"Al": [2.38, 2.38, 2.47, 2.53, 2.68, 2.77, 2.85, 2.95, 3.04]}, "next_atom_beyond_those_A": 3.59, "Voronoi_volume_A3": 15.2}, "top_over_its_two_ends_eV": {"r²SCAN": [0.37, 0.59]}, "top_over_the_lowest_form_eV": {"r²SCAN": 0.63}}, {"hop": 2, "between_forms": ["one that isn't listed", "one that isn't listed"], "atoms_that_move_A": [["Al", 2.31], ["Al", 2.13]], "Al_at_the_top": {"height_A": 1.34, "neighbours_A": {"Al": [2.63, 2.64, 2.67, 2.69, 2.73, 2.75]}, "next_atom_beyond_those_A": 3.1, "Voronoi_volume_A3": 18.6}, "top_over_the_lowest_form_eV": {"r²SCAN": 0.75}}, {"hop": 3, "between_forms": ["one that isn't listed", "one that isn't listed"], "atoms_that_move_A": [["Al", 2.36]], "Al_at_the_top": {"height_A": 2.05, "neighbours_A": {"Al": [2.58, 2.63, 2.65, 2.7, 2.76, 2.93, 3.07, 3.14]}, "next_atom_beyond_those_A": 3.42, "Voronoi_volume_A3": 19.0}, "top_over_the_lowest_form_eV": {"r²SCAN": 0.76}}, {"hop": 4, "between_forms": ["E", "F"], "atoms_that_move_A": [["Cu", 3.22]], "Cu_at_the_top": {"height_A": 1.43, "neighbours_A": {"Al": [2.53, 2.54, 2.61, 2.62, 2.85, 2.86, 2.91]}, "next_atom_beyond_those_A": 3.21, "Voronoi_volume_A3": 18.7}, "top_over_its_two_ends_eV": {"r²SCAN": [0.45, 0.39]}, "top_over_the_lowest_form_eV": {"r²SCAN": 0.78}}], "lowest_route_along_[001]": {"hops_in_a_repeat": 11, "repeat_A": {"[001]": 3.99, "[1-20]": 0.0}, "highest_hop": 1, "migration_barrier_eV": {"r²SCAN": 0.63, "PBEsol": 0.73, "RPBE": 0.6}}, "lowest_route_along_[1-20]": {"hops_in_a_repeat": 10, "repeat_A": {"[001]": 2.0, "[1-20]": 4.47}, "highest_hop": 4, "migration_barrier_eV": {"r²SCAN": 0.78, "PBEsol": 0.94, "RPBE": 0.71}}}, {"defect": "Cu as an interstitial, or on a site beside an interstitial Al atom", "searched": {"PET-MAD": {"starts": 117, "forms": 21, "paths": 259}, "r²SCAN": {"forms": 2, "paths": 3, "further_tops_looked_at": 1}}, "forms": [{"form": "A", "Cu": {"height_A": 0.01, "neighbours_A": {"Al": [2.43, 2.43, 2.52, 2.52, 2.52, 2.53, 2.58, 2.75, 2.76]}, "next_atom_beyond_those_A": 3.35, "Voronoi_volume_A3": 13.2, "from_the_nearest_Al_site_A": 2.25}, "over_the_lowest_form_eV": {"r²SCAN": 0.0}}, {"form": "B", "Cu": {"height_A": 1.35, "neighbours_A": {"Al": [2.52, 2.52, 2.53, 2.61, 2.63, 2.65, 2.68, 2.86, 3.1, 3.11, 3.27]}, "next_atom_beyond_those_A": 3.75, "Voronoi_volume_A3": 15.1, "from_the_nearest_Al_site_A": 0.21}, "Al_atom_farthest_off_a_site": {"height_A": 0.1, "neighbours_A": {"Cu": [2.52], "Al": [2.52, 2.58, 2.59, 2.64, 2.66, 2.66, 2.85, 2.93, 3.06]}, "next_atom_beyond_those_A": 3.28, "Voronoi_volume_A3": 14.5, "from_the_nearest_Al_site_A": 2.24}, "Cu_to_that_A": 2.52, "host_atoms_well_off_their_sites": 1, "over_the_lowest_form_eV": {"r²SCAN": 0.6}}], "lowest_form_over_the_lowest_state_of_Cu_here_eV": {"r²SCAN": 0.0, "PBEsol": 0.0, "RPBE": 0.0}, "main_hops": [{"hop": 1, "between_forms": ["A", "B"], "atoms_that_move_A": [["Cu", 2.42], ["Al", 2.3]], "Cu_at_the_top": {"height_A": 0.68, "neighbours_A": {"Al": [2.4, 2.41, 2.54, 2.55, 2.69, 2.69, 2.78]}, "next_atom_beyond_those_A": 3.05, "Voronoi_volume_A3": 15.4}, "top_over_its_two_ends_eV": {"r²SCAN": [0.88, 0.28]}, "top_over_the_lowest_form_eV": {"r²SCAN": 0.88}}, {"hop": 2, "between_forms": ["A", "B"], "atoms_that_move_A": [["Cu", 3.91], ["Al", 2.33]], "Cu_at_the_top": {"height_A": 0.28, "neighbours_A": {"Al": [2.35, 2.4, 2.4, 2.41, 2.48, 2.5, 2.74]}, "next_atom_beyond_those_A": 3.4, "Voronoi_volume_A3": 14.4}, "top_over_its_two_ends_eV": {"r²SCAN": [1.19, 0.59]}, "top_over_the_lowest_form_eV": {"r²SCAN": 1.19}}], "lowest_route_along_[001]": {"hops_in_a_repeat": 3, "repeat_A": {"[001]": 4.0, "[1-20]": 0.0}, "highest_hop": 1, "migration_barrier_eV": {"r²SCAN": 0.88, "PBEsol": 0.77, "RPBE": 0.65}}, "lowest_route_along_[1-20]": {"hops_in_a_repeat": 2, "repeat_A": {"[001]": 2.0, "[1-20]": 4.47}, "highest_hop": 2, "migration_barrier_eV": {"r²SCAN": 1.19, "PBEsol": 1.06, "RPBE": 0.95}}}], "result": {"in the perfect crystal": {"carried_in_r²SCAN_by": "Cu in place of Al, with one Al vacancy", "activation_energy_eV": {"r²SCAN": 1.39, "PBEsol": 1.34, "RPBE": 1.14}}, "along [001]": {"carried_in_r²SCAN_by": "Cu as an interstitial, or on a site beside an interstitial Al atom", "activation_energy_eV": {"r²SCAN": 0.88, "PBEsol": 0.77, "RPBE": 0.65}}, "along [1-20]": {"carried_in_r²SCAN_by": "Cu as an interstitial, or on a site beside an interstitial Al atom", "activation_energy_eV": {"r²SCAN": 1.19, "PBEsol": 1.06, "RPBE": 0.95}}, "segregation_energy_eV_negative_if_bound": {"r²SCAN": -0.57, "PBEsol": -0.61, "RPBE": -0.47}, "easiest_top_over_the_lowest_state_in_the_perfect_crystal_eV": {"r²SCAN": 0.31, "PBEsol": 0.16, "RPBE": 0.18}, "easiest_direction_less_the_perfect_crystal_eV": {"r²SCAN": -0.5, "PBEsol": -0.57, "RPBE": -0.49}, "agreement": "The methods agree on the sign. In r²SCAN, PBEsol and RPBE the activation energy is lower along the boundary. They span 0.08 eV, or 14% of the largest.", "with_the_segregation_energy_counted": {"about": "That difference plus the segregation energy is the change in the activation energy of the flux of Cu, while it's dilute and in equilibrium with the perfect crystal. A strongly bound one soon fills its sites, and then gains less.", "easiest_direction_less_the_perfect_crystal_eV": {"r²SCAN": -1.07, "PBEsol": -1.18, "RPBE": -0.96}, "agreement": "The methods agree on the sign. In r²SCAN, PBEsol and RPBE that flux has a lower activation energy along the boundary. They span 0.22 eV, or 19% of the largest."}, "log10_rates": {"about": "The common logarithm of (kT/h) exp(−E/kT), per second, with that activation energy as E. The prefactor is assumed, and entropies and correlation are left out, so it may be off by a few powers of ten.", "at_100_C": {"easiest direction": {"r²SCAN": 1.0, "PBEsol": 2.5, "RPBE": 4.1, "spread": 3.1}, "perfect crystal": {"r²SCAN": -5.9, "PBEsol": -5.2, "RPBE": -2.5, "spread": 3.4}}, "at_400_C": {"easiest direction": {"r²SCAN": 6.6, "PBEsol": 7.4, "RPBE": 8.3, "spread": 1.7}, "perfect crystal": {"r²SCAN": 2.7, "PBEsol": 3.1, "RPBE": 4.6, "spread": 1.9}}}}, "structures": {"of": "Cu as an interstitial, or on a site beside an interstitial Al atom, at the boundary, relaxed in r²SCAN", "cell_A": [[9.9866, 4.4662, 0.0], [0.0, 8.9323, 0.0], [0.0, 0.0, 29.5646]], "boundary_at_z_A": 14.78, "symbols": "Al Al Al Al Al Al Al Al Al Al Al Al Al Al Al Al Al Al Al Al Al Al Al Al Al Al Al Al Al Al Al Al Al Al Al Al Al Al Al Al Al Al Al Al Al Al Al Al Al Al Al Al Al Al Al Al Al Al Al Al Al Al Al Al Al Al Al Al Al Al Al Al Al Al Al Al Al Al Al Al Al Al Al Al Al Al Al Al Al Al Al Al Al Al Al Al Al Al Al Al Al Al Al Al Al Al Al Al Al Al Al Al Al Al Al Al Al Al Al Al Al Al Al Al Al Al Al Al Al Al Al Al Al Al Al Al Al Al Al Al Al Al Al Al Al Al Al Al Al Al Al Al Al Al Al Al Al Al Al Al Cu", "lowest_form_A": [[2.0, 0.94, 0.0], [2.0, 3.58, 1.27], [0.0, 1.78, 1.97], [0.0, 1.78, 27.6], [2.0, 3.58, 28.3], [4.0, 5.4, 0.0], [4.0, 8.05, 1.27], [2.0, 6.25, 1.97], [2.0, 6.25, 27.6], [4.0, 8.05, 28.3], [7.99, 5.4, 0.0], [7.99, 8.05, 1.27], [5.99, 6.25, 1.97], [5.99, 6.25, 27.6], [7.99, 8.05, 28.3], [5.99, 9.87, 0.0], [5.99, 12.52, 1.27], [4.0, 10.72, 1.97], [4.0, 10.72, 27.6], [5.99, 12.52, 28.3], [9.99, 9.87, 0.0], [9.99, 12.52, 1.27], [7.99, 10.72, 1.97], [7.99, 10.72, 27.6], [9.99, 12.52, 28.3], [2.0, 0.02, 2.9], [2.0, 2.67, 3.84], [-0.0, 0.9, 4.69], [-0.0, 3.58, 5.59], [2.0, 1.78, 6.48], [0.0, -0.01, 7.38], [-0.0, 2.67, 8.27], [2.0, 0.87, 9.16], [2.0, 3.57, 10.01], [-0.0, 1.77, 10.92], [-0.01, 4.44, 11.87], [2.0, 2.7, 12.64], [-0.04, 0.85, 13.49], [0.06, 3.52, 14.79], [-0.04, 0.86, 16.09], [2.0, 2.72, 16.93], [-0.01, 4.46, 17.71], [-0.01, 1.79, 18.66], [2.0, 3.58, 19.56], [2.0, 0.88, 20.41], [-0.0, 2.68, 21.3], [0.0, -0.0, 22.2], [2.0, 1.78, 23.09], [-0.0, 3.58, 23.98], [-0.0, 0.9, 24.88], [2.0, 2.66, 25.73], [2.0, 0.02, 26.67], [4.0, 4.49, 2.9], [3.99, 7.14, 3.84], [1.99, 5.36, 4.68], [2.0, 8.04, 5.59], [4.0, 6.24, 6.48], [2.0, 4.46, 7.36], [2.0, 7.13, 8.27], [4.0, 5.34, 9.17], [4.0, 8.01, 10.06], [2.0, 6.24, 10.92], [2.0, 8.89, 11.84], [3.99, 7.14, 12.79], [2.0, 5.33, 13.5], [2.01, 7.92, 14.78], [2.0, 5.34, 16.07], [3.99, 7.15, 16.78], [2.0, 8.91, 17.74], [2.0, 6.26, 18.66], [4.0, 8.03, 19.51], [4.0, 5.35, 20.4], [2.0, 7.14, 21.3], [2.0, 4.47, 22.21], [4.0, 6.25, 23.09], [2.0, 8.04, 23.98], [2.0, 5.36, 24.88], [4.0, 7.13, 25.73], [3.99, 4.48, 26.67], [7.99, 4.49, 2.9], [7.99, 7.13, 3.84], [5.99, 5.36, 4.69], [5.99, 8.04, 5.59], [7.99, 6.24, 6.48], [5.99, 4.46, 7.38], [6.0, 7.14, 8.27], [7.99, 5.34, 9.16], [8.0, 8.02, 10.07], [6.0, 6.25, 10.93], [6.02, 8.89, 11.85], [8.0, 7.14, 12.84], [5.99, 5.36, 13.51], [5.98, 8.02, 14.79], [5.99, 5.37, 16.06], [8.01, 7.16, 16.74], [6.02, 8.91, 17.73], [6.0, 6.27, 18.65], [8.0, 8.03, 19.5], [7.99, 5.35, 20.41], [6.0, 7.15, 21.3], [5.99, 4.46, 22.19], [7.99, 6.25, 23.09], [5.99, 8.04, 23.98], [5.99, 5.36, 24.87], [7.99, 7.13, 25.73], [7.99, 4.48, 26.67], [5.99, 8.95, 2.9], [5.99, 11.6, 3.84], [3.99, 9.83, 4.69], [3.99, 12.51, 5.59], [5.99, 10.71, 6.48], [4.0, 8.92, 7.38], [4.0, 11.6, 8.27], [6.0, 9.8, 9.16], [5.99, 12.48, 10.08], [4.0, 10.71, 10.92], [4.0, 13.37, 11.87], [5.98, 11.61, 12.84], [4.04, 9.78, 13.49], [3.95, 12.45, 14.79], [4.04, 9.79, 16.09], [5.98, 11.62, 16.74], [4.0, 13.39, 17.71], [4.0, 10.72, 18.66], [5.99, 12.5, 19.5], [6.0, 9.82, 20.41], [4.0, 11.61, 21.3], [3.99, 8.93, 22.2], [5.99, 10.71, 23.09], [3.99, 12.51, 23.98], [3.99, 9.83, 24.87], [5.99, 11.6, 25.73], [5.99, 8.95, 26.67], [9.99, 8.95, 2.9], [9.98, 11.6, 3.84], [7.99, 9.83, 4.69], [7.99, 12.51, 5.59], [9.99, 10.71, 6.48], [7.99, 8.92, 7.38], [7.99, 11.61, 8.27], [9.98, 9.81, 9.17], [9.99, 12.48, 10.06], [7.99, 10.72, 10.93], [7.97, 13.36, 11.85], [10.0, 11.6, 12.8], [8.0, 9.82, 13.51], [8.01, 12.49, 14.79], [7.99, 9.84, 16.07], [10.0, 11.62, 16.78], [7.97, 13.38, 17.73], [7.98, 10.73, 18.65], [9.98, 12.49, 19.52], [9.98, 9.82, 20.4], [7.99, 11.62, 21.3], [7.99, 8.93, 22.19], [9.98, 10.71, 23.09], [7.99, 12.51, 23.98], [7.99, 9.83, 24.87], [9.99, 11.6, 25.73], [9.98, 8.95, 26.67], [2.0, 1.57, 14.79]], "top_of_the_easiest_route_A": [[2.0, 0.94, 0.0], [2.0, 3.58, 1.27], [0.0, 1.78, 1.97], [0.0, 1.78, 27.6], [2.0, 3.58, 28.3], [4.0, 5.4, 0.0], [4.0, 8.05, 1.27], [2.0, 6.25, 1.97], [2.0, 6.25, 27.6], [4.0, 8.05, 28.3], [7.99, 5.4, 0.0], [7.99, 8.05, 1.27], [5.99, 6.25, 1.97], [5.99, 6.25, 27.6], [7.99, 8.05, 28.3], [5.99, 9.87, 0.0], [5.99, 12.52, 1.27], [4.0, 10.72, 1.97], [4.0, 10.72, 27.6], [5.99, 12.52, 28.3], [9.99, 9.87, 0.0], [9.99, 12.52, 1.27], [7.99, 10.72, 1.97], [7.99, 10.72, 27.6], [9.99, 12.52, 28.3], [2.01, 0.04, 2.9], [2.02, 2.71, 3.84], [0.02, 0.95, 4.7], [0.03, 3.64, 5.59], [2.04, 1.86, 6.49], [0.05, 0.09, 7.38], [0.06, 2.78, 8.28], [2.07, 1.0, 9.18], [2.08, 3.7, 10.04], [0.07, 1.92, 10.93], [0.08, 4.59, 11.84], [2.02, 2.92, 12.7], [0.14, 1.03, 13.56], [-0.08, 3.56, 14.83], [-0.11, 0.73, 16.1], [1.96, 2.48, 16.7], [-0.06, 4.3, 17.72], [-0.04, 1.66, 18.67], [1.95, 3.43, 19.5], [1.95, 0.76, 20.43], [-0.04, 2.57, 21.31], [-0.04, -0.09, 22.2], [1.96, 1.7, 23.1], [-0.03, 3.52, 23.99], [-0.02, 0.85, 24.88], [1.98, 2.63, 25.73], [1.99, -0.0, 26.67], [4.0, 4.51, 2.9], [4.01, 7.17, 3.84], [2.02, 5.42, 4.69], [2.03, 8.11, 5.6], [4.03, 6.33, 6.49], [2.05, 4.55, 7.37], [2.06, 7.25, 8.29], [4.05, 5.48, 9.17], [4.07, 8.16, 10.12], [2.08, 6.41, 10.95], [2.09, 9.07, 11.89], [4.08, 7.47, 12.98], [2.1, 5.53, 13.52], [1.9, 7.89, 14.92], [1.92, 5.17, 16.07], [3.94, 6.9, 16.83], [1.88, 8.73, 17.79], [1.94, 6.1, 18.66], [3.94, 7.89, 19.53], [3.94, 5.22, 20.41], [1.95, 7.04, 21.31], [1.96, 4.37, 22.19], [3.96, 6.17, 23.09], [1.97, 7.98, 23.99], [1.98, 5.31, 24.87], [3.98, 7.1, 25.73], [3.99, 4.46, 26.67], [8.0, 4.51, 2.89], [8.01, 7.17, 3.84], [6.01, 5.42, 4.68], [6.02, 8.11, 5.59], [8.03, 6.32, 6.49], [6.03, 4.56, 7.36], [6.05, 7.25, 8.28], [8.05, 5.47, 9.17], [8.06, 8.15, 10.08], [6.05, 6.39, 10.95], [6.08, 9.06, 11.86], [8.05, 7.26, 12.81], [6.05, 5.43, 13.52], [6.08, 7.68, 14.99], [5.96, 5.14, 16.09], [7.95, 6.99, 16.86], [5.95, 8.74, 17.78], [5.94, 6.1, 18.67], [7.95, 7.9, 19.54], [7.95, 5.23, 20.42], [5.95, 7.03, 21.31], [5.96, 4.37, 22.2], [7.96, 6.17, 23.09], [5.96, 7.98, 23.99], [5.97, 5.32, 24.88], [7.98, 7.1, 25.73], [7.98, 4.46, 26.67], [6.0, 8.98, 2.9], [6.01, 11.64, 3.84], [4.02, 9.88, 4.7], [4.03, 12.57, 5.59], [6.03, 10.79, 6.49], [4.04, 9.02, 7.4], [4.05, 11.7, 8.29], [6.05, 9.93, 9.17], [6.06, 12.65, 9.99], [4.07, 10.85, 11.01], [4.06, 13.57, 11.86], [6.14, 11.85, 12.56], [5.53, 10.18, 14.36], [3.96, 12.47, 14.71], [3.88, 9.48, 16.19], [5.9, 11.43, 16.81], [3.92, 13.19, 17.7], [3.92, 10.57, 18.66], [5.93, 12.36, 19.53], [5.94, 9.69, 20.42], [3.95, 11.5, 21.31], [3.96, 8.84, 22.2], [5.96, 10.64, 23.1], [3.97, 12.45, 23.98], [3.97, 9.78, 24.88], [5.98, 11.56, 25.73], [5.98, 8.93, 26.67], [10.0, 8.97, 2.9], [10.01, 11.64, 3.84], [8.01, 9.88, 4.7], [8.02, 12.58, 5.58], [10.03, 10.79, 6.48], [8.04, 9.02, 7.39], [8.05, 11.71, 8.26], [10.06, 9.93, 9.16], [10.06, 12.62, 10.07], [8.09, 10.86, 10.88], [8.11, 13.54, 11.86], [10.05, 11.76, 12.79], [8.14, 9.94, 13.48], [7.98, 12.43, 14.79], [7.89, 9.67, 16.05], [9.9, 11.45, 16.78], [7.92, 13.21, 17.74], [7.93, 10.58, 18.65], [9.92, 12.36, 19.53], [9.94, 9.7, 20.41], [7.94, 11.5, 21.31], [7.95, 8.84, 22.2], [9.95, 10.64, 23.09], [7.96, 12.45, 23.99], [7.97, 9.78, 24.88], [9.97, 11.56, 25.73], [9.98, 8.93, 26.67], [2.86, 1.16, 14.1]]}, "notes_on_the_results": {"doubts": ["For Cu in place of Al, with one Al vacancy, at the boundary: in its lowest form the two sides have sheared by 0.4 Å, which one defect couldn't do to a wide boundary, so its energy depends on the cell's coverage."]}, "run_times": ["search for forms and paths on the learned potential PET-MAD, 19 runs (107 to 161 atoms): 2 to 792 s each on 8 vCPUs (AMD EPYC, Intel Xeon).", "search for forms and paths on the learned potential PET-MAD, 3 runs (159 to 161 atoms): 46 to 2,566 s each on 16 vCPUs (AMD EPYC).", "r²SCAN relaxations of forms, paths and saddles in the DFT code, 28 runs (107 to 161 atoms): 61 to 492 s each on 8 vCPUs (AMD EPYC).", "r²SCAN single point, with a search for lower electronic states, in the DFT code, 12 runs (159 to 161 atoms): 21 to 27 s each on one H200.", "PBEsol stresses of the perfect crystal, for its lattice, in the DFT code (1 atoms): 4 s on 16 vCPUs (AMD EPYC).", "PBEsol single point, with a search for lower electronic states, in the DFT code, 7 runs (159 to 161 atoms): 16 to 21 s each on one H200.", "RPBE stresses of the perfect crystal, for its lattice, in the DFT code (1 atoms): 4 s on 16 vCPUs (AMD EPYC).", "RPBE single point, with a search for lower electronic states, in the DFT code, 6 runs (159 to 161 atoms): 17 to 21 s each on one H200.", "r²SCAN relaxations of forms, paths and saddles in the DFT code, 3 runs (159 atoms): 10 to 42 s each on one H100.", "force constants on the learned potential PET-MAD, from which DFT's optimiser starts, 2 runs (159 atoms): 83 to 135 s each on 8 vCPUs (AMD EPYC).", "r²SCAN single point, with a search for lower electronic states, in the DFT code, 4 runs (159 to 160 atoms): 21 to 26 s each on one H100.", "PBEsol single point, with a search for lower electronic states, in the DFT code, 2 runs (159 atoms): 19 to 20 s each on one H100.", "RPBE single point, with a search for lower electronic states, in the DFT code, 3 runs (159 to 161 atoms): 18 to 20 s each on one H100.", "PBEsol single point, with a search for lower electronic states, in the DFT code (160 atoms): 141 s on 16 vCPUs (AMD EPYC).", "RPBE single point, with a search for lower electronic states, in the DFT code (160 atoms): 135 s on 16 vCPUs (AMD EPYC).", "r²SCAN single point, with a search for lower electronic states, in the DFT code, 5 runs (107 to 108 atoms): 103 to 130 s each on 8 vCPUs (AMD EPYC).", "PBEsol single point, with a search for lower electronic states, in the DFT code, 5 runs (107 to 108 atoms): 45 to 67 s each on 8 vCPUs (AMD EPYC).", "RPBE single point, with a search for lower electronic states, in the DFT code, 5 runs (107 to 108 atoms): 45 to 63 s each on 8 vCPUs (AMD EPYC)."]}